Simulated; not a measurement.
{"material": "R-3 MgTiO₃(0001) on Fm-3m SnTe(111)", "family": "junctions of semiconductors and insulators", "design": {"substrate": "SnTe", "film": "MgTiO3", "fit": 1}, "method": "One abrupt interface between two stoichiometric slabs in vacuum, at 0 K, with the film strained to the substrate. Indices are on the axes of each space group's standard setting. Each crystal was relaxed beforehand in r²SCAN+rVV10 in VASP. The learned potential PET-MAD ranked its faces and endings, and with D3 chose the arrangement, and but for magnetic metals and some other magnets set the film's thinning and inner displacements and each slab's far face, which DFT holds as they are. r²SCAN+rVV10 in our DFT code (PAW, 480 eV, dipole correction) relaxed up to 6 Å on each side of the interface, and the same atoms of each slab alone, for up to three pairs of endings. The values are those of the pair with the highest work of separation less the cost of its two cuts, which is the potential's less what the bare slabs gain in DFT. Band edges are those of the unstrained bulk crystals in HSE06, plus any spin–orbit shift, lined up by the atoms' potentials in each slab's middle, and followed to the interface along any field there. The spin–orbit shifts of SnTe are HSE06's own, on that build. They're how far the whole zone's edges move, against the mean potential, when the coupling is turned on.", "check_against_measurements": {"summary": "The valence offsets were compared with published measurements on 103 pairs, whatever face was measured, and the conduction offsets on 40, many of them derived from measured gaps. They were 0.91 and 0.93 eV off (root mean square). Half of the valence offsets were within 0.38 eV, but 19 missed by over 1 eV, and the worst by 3.9 eV. Sorted afterwards, those with a face that is said to be made neutral by a partly filled plane, or with a warning of a field, did no better than predicting no change, and those with a gap of over 6 eV were about 1.2 eV off. The work and the dipole are unchecked. About a fifth of the library was added after this comparison: most of its magnets, ordered alloys and semimetals, every crystal of over 24 atoms, and those with Pr, Nd or a noble gas.", "properties": {"valence offset": {"bar": "missed, with a mean error in a change of 0.92 eV, against a bar of 0.35 and 1.76 for predicting no change", "least_change_taken_as_resolved": "0.95 eV"}, "conduction offset": {"bar": "missed, with a mean error in a change of 0.70 eV, against a bar of 0.35 and 1.42 for predicting no change", "least_change_taken_as_resolved": "0.95 eV"}}}, "known_limit": "Our DFT code often warns that a k-mesh, which is shifted off Γ, lacks the crystal's symmetry. For 107 bulk crystals with that warning, the HSE06 gaps were within 0.1 eV of VASP's. Its effect on the slabs is untested.", "warnings": ["Nothing tests how far the two crystals would react in time, or whether this interface could be grown. Other faces, endings or oxygen contents can give very different values."], "caution": "Some of these results are doubtful; see the notes after them.", "substrate": {"formula": "SnTe", "space_group": "Fm-3m", "lattice_lengths_A": [6.337, 6.337, 6.337], "face": "(111)", "cells_in_the_ending": 2, "outer_planes_before_relaxing": "Sn, Te₂ at 1.8 Å", "on_the_relaxed_bare_face": "each element's outermost atom lies at a depth of 0.0 Å for Sn and 1.4 Å for Te", "hse06_gap_eV": null, "r2scan_rvv10_gap_without_spin_orbit_coupling_eV": 0.06, "spin_orbit_coupling_included": true, "bare_ionisation_energy_eV": null, "bare_electron_affinity_eV": null}, "film": {"formula": "MgTiO3", "space_group": "R-3", "lattice_lengths_A": [5.045, 5.045, 13.805], "face": "(0001)", "cells_in_the_ending": 1, "outer_planes_before_relaxing": "Mg, O₃ at 0.9 Å, Ti at 1.7 Å, Ti at 2.3 Å", "on_the_relaxed_bare_face": "each element's outermost atom lies at a depth of 0.0 Å for Mg, 0.3 Å for O and 1.0 Å for Ti", "note": "The lattice lengths are the unstrained crystal's, and the bare levels the strained film's.", "hse06_gap_eV": 5.26, "r2scan_rvv10_gap_without_spin_orbit_coupling_eV": 4.02, "spin_orbit_coupling_included": false, "bare_ionisation_energy_eV": 7.7, "bare_electron_affinity_eV": 2.44}, "fit": "3 cells of MgTiO₃(0001) on 4 of SnTe(111), with [01-10] along [10-1], in 69.6 Å² and 176 atoms; the film is strained by +2.6% and +2.6% in the plane and −1.4% along its normal", "values": {"valence_offset_eV": null, "conduction_offset_eV": null, "work_of_separation_J_per_m2": 0.49, "shortest_distance_across_A": 2.45, "interface_dipole_eV": -0.87, "alignment": null}, "standard_errors": {"valence_offset_eV": null, "conduction_offset_eV": null, "interface_dipole_eV": 0.2}, "definitions": {"valence_offset_eV": "The film's valence edge less the substrate's.", "conduction_offset_eV": "The film's conduction edge less the substrate's.", "work_of_separation_J_per_m2": "The energy to part the interface into two relaxed slabs, with the film still strained.", "shortest_distance_across_A": "The shortest distance between an atom of the substrate and one of the film.", "interface_dipole_eV": "How far joining raises the film's levels against the substrate's, from where a common vacuum level puts them.", "standard_errors": "Rough allowances for tied endings, a field in a slab, charge in r²SCAN's bands or a semimetal's gap on the k-mesh. They aren't statistical, and leave out the method's own error."}, "search": ["the learned potential PET-MAD, with D3's dispersion, relaxed 32 placings, and has a work of separation of 0.58 J/m² for this one", "SnTe(111) is made neutral by a partly filled outer plane, and ends, before relaxing and in 2 cells of its face, in Sn, Te₂ at 1.8 Å", "MgTiO₃ ends, before relaxing and in one cell of its face, in Mg, O₃ at 0.9 Å, Ti at 1.7 Å, Ti at 2.3 Å"], "other_endings": [], "bonding": "shortest distance across 2.45 Å (O–Sn, the film's atom first); contacts within 1.17 times their covalent radii and 0.7 Å of both atoms' shortest: Mg–Te 2.9 per nm² at 2.92–2.94 Å", "structure": {"cell_A": [[-8.962, 0.0, 0.0], [4.481, -7.761, 0.0], [0.0, 0.0, 57.6]], "symbols": "Sn Te Te Sn Sn Te Te Sn Sn Te Te Sn Sn Te Te Sn Sn Te Te Sn Sn Te Te Sn Sn Te Te Sn Sn Te Te Sn Sn Te Te Sn Sn Te Te Sn Sn Te Te Sn Sn Te Te Sn Sn Te Te Sn Sn Te Te Sn Mg O O O Ti Ti O O O Mg Mg O O O Ti Ti O O O Mg Mg O O O Ti Ti O O O Mg Mg O O O Ti Ti O O O Mg Mg O O O Ti Ti O O O Mg Mg O O O Ti Ti O O O Mg Mg O O O Ti Ti O O O Mg Mg O O O Ti Ti O O O Mg Mg O O O Ti Ti O O O Mg Mg O O O Ti Ti O O O Mg Mg O O O Ti Ti O O O Mg Mg O O O Ti Ti O O O Mg", "substrate_atoms": 56, "positions_from_the_learned_potential_A": [[-0.06, -5.21, 7.26], [-2.2, -6.43, 8.8], [-0.03, -2.6, 8.74], [-0.03, -0.03, 10.79], [-2.29, -3.9, 10.48], [0.04, -5.15, 12.52], [-4.5, -5.19, 12.45], [-2.24, -6.47, 14.33], [-0.0, -2.59, 14.33], [-4.48, -7.76, 16.16], [-2.24, -3.88, 16.16], [-0.0, -5.17, 17.99], [-4.48, -5.17, 17.99], [-2.24, -6.47, 19.81], [-0.0, -2.59, 19.81], [-8.96, 0.0, 21.64], [-2.24, -3.88, 21.64], [-0.0, -5.17, 23.47], [-4.48, -5.17, 23.47], [-2.24, -6.47, 25.3], [-0.0, -2.59, 25.3], [-0.02, -0.04, 27.13], [-2.28, -3.9, 27.06], [0.05, -5.23, 29.02], [-4.44, -5.19, 28.83], [-2.29, -6.5, 30.64], [0.05, -2.28, 30.92], [-1.93, -4.02, 32.47], [-2.3, -1.33, 7.26], [-4.44, -2.55, 8.8], [2.21, -6.48, 8.74], [2.21, -3.91, 10.79], [-4.54, -0.02, 10.48], [-2.2, -1.27, 12.52], [-6.74, -1.3, 12.45], [-4.48, -2.59, 14.33], [2.24, -6.47, 14.33], [-6.72, -3.88, 16.16], [-4.48, 0.0, 16.16], [-2.24, -1.29, 17.99], [-6.72, -1.29, 17.99], [-4.48, -2.59, 19.81], [2.24, -6.47, 19.81], [-6.72, -3.88, 21.64], [-4.48, 0.0, 21.64], [-2.24, -1.29, 23.47], [-6.72, -1.29, 23.47], [-4.48, -2.59, 25.3], [2.24, -6.47, 25.3], [-6.71, -3.87, 27.07], [-0.02, -7.69, 27.11], [-2.13, -1.24, 29.12], [-6.72, -1.33, 28.97], [-4.55, -2.78, 30.88], [2.26, -6.47, 30.75], [-4.48, -0.04, 32.08], [-4.96, -3.61, 50.34], [-4.92, -0.34, 50.13], [-2.15, -0.1, 50.13], [-3.33, -2.62, 50.13], [-6.46, -1.02, 49.36], [-3.47, -1.02, 48.83], [-5.02, -1.76, 47.99], [-7.81, -1.9, 47.99], [-2.05, -7.17, 47.99], [-0.48, -6.19, 47.05], [-6.45, -1.02, 46.48], [-1.89, -0.32, 45.59], [-3.64, -2.73, 45.59], [-4.86, -0.01, 45.59], [-3.46, -1.02, 44.81], [-0.48, -6.19, 44.19], [-2.05, -1.73, 43.41], [-4.78, -1.9, 43.41], [0.92, -7.2, 43.41], [-6.45, -1.02, 42.55], [-3.47, -1.02, 41.91], [-7.87, -0.32, 41.06], [-5.13, -0.14, 41.06], [-6.35, -2.6, 41.06], [-4.96, -3.61, 40.27], [-6.45, -1.02, 39.65], [0.94, -1.73, 38.87], [-1.79, -7.07, 38.87], [-5.06, -2.03, 38.87], [-3.45, -1.02, 38.04], [-4.97, -3.62, 37.39], [-4.91, -0.18, 36.41], [-2.13, -0.15, 36.49], [-3.35, -2.61, 36.51], [-6.48, -1.02, 35.61], [-3.42, -1.07, 35.15], [-4.97, -1.76, 34.39], [-7.81, -1.91, 34.35], [-2.09, -7.17, 34.34], [-0.45, -6.2, 34.93], [-0.48, -1.02, 50.34], [-4.92, -5.51, 50.13], [-2.15, -5.28, 50.13], [-7.81, -0.03, 50.13], [2.51, -6.19, 49.36], [-3.47, -6.2, 48.83], [3.95, -6.93, 47.99], [1.15, -7.07, 47.99], [2.43, -4.58, 47.99], [-4.96, -3.61, 47.05], [2.51, -6.19, 46.48], [-1.89, -5.49, 45.59], [-8.12, -0.14, 45.59], [-4.86, -5.19, 45.59], [-3.46, -6.19, 44.81], [-4.96, -3.61, 44.19], [-2.05, -6.9, 43.41], [-4.78, -7.07, 43.41], [-3.56, -4.62, 43.41], [2.51, -6.2, 42.55], [-3.47, -6.2, 41.91], [1.09, -5.49, 41.06], [-5.13, -5.32, 41.06], [-1.87, -0.01, 41.06], [-0.48, -1.02, 40.27], [2.51, -6.19, 39.65], [0.94, -6.9, 38.87], [-6.28, -4.48, 38.87], [3.9, -7.2, 38.87], [-3.48, -6.21, 38.02], [-0.47, -1.01, 37.4], [-4.89, -5.5, 36.46], [-2.0, -5.36, 36.39], [-7.84, -0.02, 36.49], [2.54, -6.24, 35.57], [-3.5, -6.24, 35.09], [3.97, -6.96, 34.3], [1.17, -7.17, 34.31], [2.41, -4.56, 34.34], [-5.01, -3.59, 33.65], [-0.48, -6.2, 50.34], [-0.44, -2.92, 50.13], [-6.63, -2.69, 50.13], [1.15, -5.21, 50.13], [-1.97, -3.61, 49.36], [1.01, -3.61, 48.83], [-0.54, -4.35, 47.99], [-3.33, -4.48, 47.99], [-2.05, -1.99, 47.99], [-0.48, -1.02, 47.05], [-1.97, -3.61, 46.48], [-6.38, -2.9, 45.59], [0.84, -5.32, 45.59], [-0.38, -2.6, 45.59], [1.02, -3.61, 44.81], [-0.48, -1.02, 44.19], [2.43, -4.31, 43.41], [-0.3, -4.48, 43.41], [0.92, -2.03, 43.41], [-1.97, -3.61, 42.55], [1.02, -3.61, 41.91], [-3.39, -2.9, 41.06], [-0.65, -2.73, 41.06], [-1.87, -5.19, 41.06], [-0.48, -6.19, 40.27], [-1.97, -3.61, 39.65], [-3.54, -4.31, 38.87], [-1.79, -1.9, 38.87], [-0.58, -4.62, 38.87], [1.01, -3.59, 38.03], [-0.47, -6.2, 37.55], [-0.41, -2.91, 36.51], [-6.65, -2.75, 36.48], [0.98, -5.32, 36.34], [-1.94, -3.58, 35.7], [1.07, -3.58, 35.1], [-0.56, -4.31, 34.29], [-3.34, -4.51, 34.28], [-2.04, -2.03, 34.3], [-0.44, -1.03, 33.56]], "relaxed_positions_A": [[-0.06, -5.21, 7.26], [-2.2, -6.43, 8.8], [-0.03, -2.6, 8.74], [-0.03, -0.03, 10.79], [-2.29, -3.9, 10.48], [0.04, -5.15, 12.52], [-4.5, -5.19, 12.45], [-2.24, -6.47, 14.33], [0.0, -2.59, 14.33], [-4.48, -7.76, 16.16], [-2.24, -3.88, 16.16], [0.0, -5.17, 17.99], [-4.48, -5.17, 17.99], [-2.24, -6.47, 19.81], [0.0, -2.59, 19.81], [-8.96, 0.0, 21.64], [-2.24, -3.88, 21.64], [0.0, -5.17, 23.47], [-4.48, -5.17, 23.47], [-2.24, -6.47, 25.3], [0.0, -2.59, 25.3], [-0.02, -0.04, 27.14], [-2.26, -3.88, 27.1], [0.02, -5.25, 28.99], [-4.47, -5.16, 28.78], [-2.33, -6.52, 30.62], [0.09, -2.3, 30.97], [-1.93, -3.99, 32.35], [-2.3, -1.33, 7.26], [-4.44, -2.55, 8.8], [2.21, -6.48, 8.74], [2.21, -3.91, 10.79], [-4.54, -0.02, 10.48], [-2.2, -1.27, 12.52], [-6.74, -1.3, 12.45], [-4.48, -2.59, 14.33], [2.24, -6.47, 14.33], [-6.72, -3.88, 16.16], [-4.48, 0.0, 16.16], [-2.24, -1.29, 17.99], [-6.72, -1.29, 17.99], [-4.48, -2.59, 19.81], [2.24, -6.47, 19.81], [-6.72, -3.88, 21.64], [-4.48, 0.0, 21.64], [-2.24, -1.29, 23.47], [-6.72, -1.29, 23.47], [-4.48, -2.59, 25.3], [2.24, -6.47, 25.3], [-6.74, -3.89, 27.07], [-0.0, -7.71, 27.16], [-2.1, -1.22, 29.14], [-6.72, -1.3, 28.86], [-4.53, -2.76, 30.91], [2.25, -6.46, 30.78], [-4.52, 0.0, 32.04], [-4.95, -3.61, 50.38], [-4.91, -0.34, 50.17], [-2.14, -0.11, 50.18], [-3.32, -2.62, 50.18], [-6.45, -1.03, 49.4], [-3.46, -1.03, 48.87], [-5.01, -1.76, 48.03], [-7.8, -1.9, 48.03], [-2.04, -7.17, 48.03], [-0.47, -6.2, 47.09], [-6.45, -1.03, 46.53], [-1.89, -0.32, 45.64], [-3.63, -2.74, 45.63], [-4.85, -0.02, 45.64], [-3.46, -1.03, 44.85], [-0.47, -6.2, 44.23], [-2.04, -1.73, 43.45], [-4.77, -1.9, 43.45], [0.92, -7.21, 43.45], [-6.44, -1.03, 42.59], [-3.46, -1.03, 41.96], [-7.86, -0.32, 41.1], [-5.13, -0.15, 41.1], [-6.35, -2.61, 41.1], [-4.95, -3.61, 40.32], [-6.44, -1.03, 39.69], [0.95, -1.73, 38.91], [-1.79, -7.08, 38.91], [-5.05, -2.04, 38.91], [-3.44, -1.02, 38.04], [-4.96, -3.62, 37.38], [-4.9, -0.2, 36.46], [-2.13, -0.14, 36.55], [-3.33, -2.61, 36.56], [-6.48, -1.02, 35.63], [-3.42, -1.07, 35.18], [-4.97, -1.78, 34.44], [-7.8, -1.9, 34.4], [-2.09, -7.18, 34.4], [-0.45, -6.2, 34.91], [-0.47, -1.03, 50.38], [-4.91, -5.52, 50.17], [-2.14, -5.28, 50.18], [-7.8, -0.04, 50.18], [2.51, -6.2, 49.4], [-3.46, -6.2, 48.87], [3.95, -6.94, 48.03], [1.16, -7.08, 48.03], [2.44, -4.59, 48.03], [-4.95, -3.61, 47.09], [2.52, -6.2, 46.53], [-1.89, -5.5, 45.64], [-8.11, -0.15, 45.63], [-4.85, -5.19, 45.64], [-3.46, -6.2, 44.85], [-4.95, -3.61, 44.23], [-2.04, -6.91, 43.45], [-4.77, -7.08, 43.45], [-3.56, -4.62, 43.45], [2.52, -6.2, 42.59], [-3.46, -6.2, 41.96], [1.1, -5.5, 41.1], [-5.13, -5.32, 41.1], [-1.87, -0.02, 41.1], [-0.47, -1.03, 40.32], [2.52, -6.2, 39.69], [0.95, -6.91, 38.91], [-6.27, -4.49, 38.91], [3.91, -7.21, 38.91], [-3.47, -6.22, 38.02], [-0.46, -1.02, 37.4], [-4.88, -5.52, 36.52], [-2.0, -5.35, 36.44], [-7.83, -0.02, 36.55], [2.54, -6.25, 35.6], [-3.5, -6.23, 35.13], [3.97, -6.97, 34.36], [1.21, -7.16, 34.38], [2.43, -4.56, 34.38], [-5.0, -3.59, 33.67], [-0.47, -6.2, 50.38], [-0.43, -2.93, 50.17], [-6.62, -2.7, 50.18], [1.16, -5.21, 50.18], [-1.97, -3.61, 49.4], [1.02, -3.61, 48.87], [-0.53, -4.35, 48.03], [-3.32, -4.49, 48.03], [-2.04, -2.0, 48.03], [-0.47, -1.03, 47.09], [-1.97, -3.61, 46.53], [-6.37, -2.91, 45.64], [0.85, -5.32, 45.63], [-0.37, -2.61, 45.64], [1.02, -3.61, 44.85], [-0.47, -1.03, 44.23], [2.44, -4.32, 43.45], [-0.29, -4.49, 43.45], [0.92, -2.04, 43.45], [-1.96, -3.61, 42.59], [1.02, -3.61, 41.96], [-3.38, -2.91, 41.1], [-0.65, -2.74, 41.1], [-1.87, -5.19, 41.1], [-0.47, -6.2, 40.32], [-1.96, -3.61, 39.69], [-3.53, -4.32, 38.91], [-1.79, -1.9, 38.91], [-0.57, -4.62, 38.91], [1.02, -3.59, 38.02], [-0.47, -6.21, 37.56], [-0.41, -2.92, 36.56], [-6.65, -2.75, 36.53], [1.0, -5.31, 36.39], [-1.93, -3.58, 35.7], [1.07, -3.59, 35.13], [-0.54, -4.3, 34.33], [-3.35, -4.51, 34.36], [-2.03, -2.02, 34.34], [-0.43, -1.03, 33.58]], "largest_force_eV_per_A": 0.053}, "notes_on_the_results": {"warnings": ["SnTe's bare levels, and so the dipole, are those of its partly filled plane, and may be far from a real surface's. So may the line-up, where the crystals hardly bond.", "Over the whole zone, and with spin–orbit coupling, HSE06 leaves SnTe next to no gap, so it has no band edges to line up.", "The joined cell has rearranged, moving an atom of Mg in MgTiO₃ by 1.4 Å, and another search could end elsewhere."], "why_null": "Values of hse06_gap_eV, bare_ionisation_energy_eV, bare_electron_affinity_eV, valence_offset_eV, conduction_offset_eV and alignment that aren't known to be sound are left out."}, "run_times": ["structure search with the learned potential PET-MAD and D3 (176 atoms): 308 s on 16 vCPUs (AMD EPYC).", "r²SCAN+rVV10 potentials and edges of a bulk crystal in our DFT code, 2 runs (2 to 10 atoms): 4 to 5 s each on 16 vCPUs (AMD EPYC).", "HSE06 band edges of a bulk crystal in our DFT code, 2 runs (2 to 10 atoms): 4 to 7 s each on 16 vCPUs (AMD EPYC).", "r²SCAN+rVV10 relaxation of a slab in our DFT code, 3 runs (56 to 176 atoms): 41 to 796 s each on 16 vCPUs (AMD EPYC, Intel Xeon).", "r²SCAN+rVV10 single point of a slab in our DFT code, 3 runs (56 to 176 atoms): 64 to 604 s each on 16 vCPUs (Intel Xeon).", "HSE06 band edges of SnTe, at listed points and over the zone, in our DFT code (2 atoms): 7 s on 16 vCPUs (AMD EPYC).", "HSE06 band edges of SnTe over the zone, without and with spin–orbit coupling, each started from r²SCAN, in our DFT code (2 atoms): 16 s on 16 vCPUs (Intel Xeon).", "HSE06 band edges of MgTiO₃, at listed points and over the zone, in our DFT code (10 atoms): 13 s on 16 vCPUs (AMD EPYC)."]}